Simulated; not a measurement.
{"material": "Fm-3m DyH₂(111) on I4₁/amd TbAsO₄(100)", "family": "metals on semiconductors and insulators", "design": {"substrate": "TbAsO4", "film": "DyH2", "fit": 1}, "method": "One abrupt interface between two stoichiometric slabs in vacuum, at 0 K, with the film strained to the substrate. Indices are on the axes of each space group's standard setting. Each crystal was relaxed beforehand in r²SCAN+rVV10 in VASP. The learned potential PET-MAD ranked its faces and endings, and with D3 chose the arrangement, and but for magnetic metals and some other magnets set the film's thinning and inner displacements and each slab's far face, which DFT holds as they are. r²SCAN+rVV10 in our DFT code (PAW, 480 eV, dipole correction) relaxed up to 6 Å on each side of the interface, and the same atoms of each slab alone, for up to three pairs of endings. The values are those of the pair with the highest work of separation less the cost of its two cuts, which is the potential's less what the bare slabs gain in DFT. Band edges are those of the unstrained bulk crystals in HSE06, plus any spin–orbit shift from r²SCAN in VASP, lined up by the atoms' potentials in each slab's middle, and followed to the interface along any field there.", "check_against_measurements": {"summary": "The barriers were compared with published measurements on 249 pairs, whatever face was measured and with a pair's two barriers related by its measured gap, and were 0.45 eV off for electrons and 0.53 for holes (root mean square), with the largest misses on wide gaps. Their differences between two substrates under one metal beat predicting none, though for electrons only narrowly without the gaps of over 5 eV, but those between two metals on one substrate didn't: they were 0.44 eV off against 0.38, though 70% of those measured at 0.2 eV or more had the right sign. The works were compared with those of 62 pairs, mostly from liquid drops on ceramics or glass and then raised by 28% (the median by which the solid metals' calculated surface energies exceed their liquids' measured surface tensions), and were 0.76 J/m² too high on average, most of all on nitrides, SiC and diamond, and their differences were worse than predicting none (1.04 against 0.54 J/m²). The dipole is unchecked. Where two metals' barriers were calculated to differ by 0.65 eV or more, the measured difference was typically a third of that, so a ranking of metals is the calculation's, and may not hold in real contacts. The 25 electron barriers that were calculated at 0.6 eV or less, with 1.5 eV or more for holes, were 0.5 eV too low on average. About a fifth of the library was added after this comparison: most of its magnets, ordered alloys and semimetals, every crystal of over 24 atoms, and those with Pr, Nd or a noble gas. Eleven electron barriers with those metals, seven of them Cr's, were then 0.77 eV off, or 0.43 without Cr on BN, which was 2.2 eV too low. Three more were stopped unfinished.", "properties": {"electron barrier": {"bar": "missed, with an error in a change of substrate of 0.63 eV, against a bar of 0.40 and 1.31 for predicting no change", "least_change_taken_as_resolved": "0.65 eV"}, "hole barrier": {"bar": "missed, with an error in a change of substrate of 0.80 eV, against a bar of 0.40 and 1.71 for predicting no change", "least_change_taken_as_resolved": "0.8 eV"}}, "failed": {"a barrier's change between two metals on one substrate": "an error of 0.44 eV, against a bar of 0.40 and 0.38 for predicting no change", "work of separation": "an error in a change of 1.04 J/m², against a bar of 0.45 and 0.54 for predicting no change"}}, "known_limit": "Against measurements of liquid metals on crystals with a gap, this method's works of separation did worse than predicting no change. They are those of ideal, clean faces, and can be many times the measured ones, above all on diamond, SiC and nitrides. Where our DFT code holds a lanthanide's 4f shell in the core, it uses pslibrary's PAW files with an added f projector. That projector was set by agreement with VASP, so a repeat in VASP isn't wholly independent.", "warnings": ["The 4f electrons of Tb and Dy are held in the core, as for a trivalent atom, by pslibrary's PAW files with an added f projector that was set by agreement with VASP.", "Nothing tests how far the two crystals would react in time, or whether this interface could be grown. Other faces, endings or oxygen contents can give very different values."], "caution": "Some of these results are doubtful; see the notes after them.", "substrate": {"formula": "TbAsO4", "space_group": "I4_1/amd", "lattice_lengths_A": [7.066, 7.066, 6.319], "face": "(100)", "cells_in_the_ending": 1, "outer_planes_before_relaxing": "O₂, Tb₂As₂O₄ at 1.3 Å, O₂ at 2.6 Å", "on_the_relaxed_bare_face": "each element's outermost atom lies at a depth of 0.0 Å for O, 1.2 Å for As and 1.3 Å for Tb", "hse06_gap_eV": 6.0, "r2scan_rvv10_gap_without_spin_orbit_coupling_eV": 4.71, "spin_orbit_coupling_included": true, "bare_ionisation_energy_eV": 9.03, "bare_electron_affinity_eV": 3.03}, "film": {"formula": "DyH2", "space_group": "Fm-3m", "lattice_lengths_A": [5.168, 5.168, 5.168], "face": "(111)", "cells_in_the_ending": 1, "outer_planes_before_relaxing": "H, Dy at 0.7 Å, H at 1.5 Å, H at 3.0 Å", "on_the_relaxed_bare_face": "each element's outermost atom lies at a depth of 0.0 Å for H and 1.0 Å for Dy", "note": "The lattice lengths are the unstrained crystal's, and the bare levels the strained film's.", "bare_work_function_eV": 3.03}, "fit": "4 cells of DyH₂(111) on 1 of TbAsO₄(100), with [1-21] along [001], in 44.6 Å² and 120 atoms; the film is strained by −0.2% and −3.3% in the plane and +0.7% along its normal", "values": {"electron_barrier_eV": 0.36, "hole_barrier_eV": 5.64, "work_of_separation_J_per_m2": 0.98, "shortest_distance_across_A": 2.32, "interface_dipole_eV": -0.35}, "standard_errors": {"electron_barrier_eV": 0.2, "hole_barrier_eV": 0.2, "interface_dipole_eV": 0.2}, "definitions": {"electron_barrier_eV": "The substrate's conduction edge less the Fermi level.", "hole_barrier_eV": "The Fermi level less the substrate's valence edge.", "work_of_separation_J_per_m2": "The energy to part the interface into two relaxed slabs, with the film still strained.", "shortest_distance_across_A": "The shortest distance between an atom of the substrate and one of the film.", "interface_dipole_eV": "How far joining raises the film's levels against the substrate's, from where a common vacuum level puts them.", "standard_errors": "Rough allowances for tied endings, a field in a slab, charge in r²SCAN's bands or a semimetal's gap on the k-mesh. They aren't statistical, and leave out the method's own error."}, "search": ["the learned potential PET-MAD, with D3's dispersion, relaxed 32 placings, and has a work of separation of 1.19 J/m² for this one", "TbAsO₄ ends, before relaxing and in one cell of its face, in O₂, Tb₂As₂O₄ at 1.3 Å, O₂ at 2.6 Å", "DyH₂ ends, before relaxing and in one cell of its face, in H, Dy at 0.7 Å, H at 1.5 Å, H at 3.0 Å", "the potential has no spin, and was given Y in place of Tb and Y in place of Dy"], "other_endings": [], "bonding": "shortest distance across 2.32 Å (Dy–O, the film's atom first); contacts within 1.17 times their covalent radii and 0.7 Å of both atoms' shortest: Dy–O 4.5 per nm² at 2.32 Å, H–Tb 2.2 per nm² at 2.42 Å", "structure": {"cell_A": [[6.319, 0.0, 0.0], [0.0, 7.066, 0.0], [0.0, 0.0, 46.08]], "symbols": "O O Tb Tb As As O O O O O O O O Tb Tb As As O O O O O O O O Tb Tb As As O O O O O O O O Tb Tb As As O O O O O O O O Tb Tb As As O O O O O O O O Tb Tb As As O O O O O O H Dy H H Dy H H Dy H H Dy H H Dy H H Dy H H Dy H H Dy H H Dy H H Dy H H Dy H H Dy H H Dy H H Dy H H Dy H H Dy H", "substrate_atoms": 72, "positions_from_the_learned_potential_A": [[5.15, 3.53, 6.78], [5.91, 0.0, 6.78], [1.49, 0.0, 8.11], [3.24, 3.53, 8.11], [0.0, 3.53, 7.96], [4.73, 7.07, 7.96], [1.16, 2.27, 7.95], [3.58, 1.26, 7.96], [1.16, 4.79, 7.95], [3.58, 5.81, 7.95], [5.76, 0.0, 9.34], [5.3, 3.53, 9.34], [2.04, 7.06, 10.29], [2.69, 3.54, 10.29], [4.76, 3.53, 11.55], [6.3, 0.0, 11.55], [3.16, 0.0, 11.56], [1.58, 3.53, 11.56], [4.25, 5.78, 11.57], [0.49, 4.82, 11.57], [4.24, 1.29, 11.57], [0.49, 2.25, 11.57], [2.68, 3.53, 12.84], [2.06, 0.0, 12.84], [5.22, 3.53, 13.8], [5.84, 0.0, 13.8], [1.58, 7.07, 15.09], [3.16, 3.53, 15.09], [0.0, 3.53, 15.09], [4.74, 0.0, 15.09], [1.1, 2.25, 15.09], [3.64, 1.29, 15.09], [1.1, 4.82, 15.09], [3.64, 5.78, 15.09], [5.84, 0.0, 16.37], [5.22, 3.53, 16.37], [2.06, 7.07, 17.33], [2.68, 3.53, 17.33], [4.74, 3.53, 18.62], [0.0, 0.0, 18.62], [3.16, 0.0, 18.62], [1.58, 3.53, 18.62], [4.26, 5.78, 18.62], [0.48, 4.82, 18.62], [4.26, 1.29, 18.62], [0.48, 2.25, 18.62], [2.68, 3.53, 19.91], [2.06, 0.0, 19.91], [5.22, 3.53, 20.87], [5.84, 0.0, 20.87], [1.59, 0.0, 22.09], [3.15, 3.54, 22.07], [0.0, 3.54, 22.13], [4.74, 0.0, 22.14], [1.09, 2.25, 22.18], [3.65, 1.29, 22.18], [1.09, 4.82, 22.17], [3.65, 5.78, 22.17], [5.83, 0.0, 23.44], [5.21, 3.54, 23.42], [2.12, 7.06, 24.39], [2.66, 3.54, 24.37], [4.69, 3.54, 25.54], [0.06, 0.01, 25.6], [3.2, 0.0, 25.69], [1.53, 3.54, 25.63], [4.32, 5.79, 25.78], [0.42, 4.82, 25.66], [4.31, 1.28, 25.78], [0.42, 2.26, 25.66], [2.62, 3.54, 26.92], [2.05, 0.01, 26.93], [0.94, 1.77, 39.3], [5.18, 1.77, 38.34], [6.25, 3.53, 37.63], [5.19, 1.77, 36.15], [6.26, 3.53, 35.35], [1.02, 1.77, 34.58], [6.28, 3.54, 33.1], [1.04, 1.77, 32.32], [5.26, 1.77, 31.57], [1.06, 1.78, 30.01], [5.27, 1.77, 29.42], [6.17, 3.54, 28.34], [0.94, 5.3, 39.3], [5.18, 5.3, 38.34], [6.25, 7.06, 37.63], [5.19, 5.3, 36.15], [6.26, 0.0, 35.35], [1.02, 5.3, 34.58], [6.28, 0.0, 33.11], [1.04, 5.3, 32.32], [5.26, 5.3, 31.57], [1.06, 5.29, 30.01], [5.26, 5.3, 29.42], [6.15, 0.0, 28.23], [4.1, 3.54, 39.3], [2.02, 3.53, 38.34], [3.09, 5.3, 37.63], [2.03, 3.53, 36.15], [3.1, 5.3, 35.35], [4.18, 3.53, 34.58], [3.11, 5.3, 33.11], [4.18, 3.53, 32.35], [2.11, 3.54, 31.5], [4.18, 3.54, 30.08], [2.13, 3.53, 29.22], [3.26, 5.32, 28.69], [4.1, 0.0, 39.3], [2.02, 7.07, 38.34], [3.09, 1.77, 37.63], [2.03, 0.0, 36.15], [3.1, 1.77, 35.35], [4.18, 0.0, 34.58], [3.11, 1.77, 33.11], [4.18, 0.0, 32.35], [2.11, 0.0, 31.51], [4.17, 0.0, 30.09], [2.1, 0.0, 29.24], [3.26, 1.75, 28.69]], "relaxed_positions_A": [[5.15, 3.53, 6.78], [5.91, 0.0, 6.78], [1.49, 0.0, 8.11], [3.24, 3.53, 8.11], [0.0, 3.53, 7.96], [4.73, 7.07, 7.96], [1.16, 2.27, 7.95], [3.58, 1.26, 7.96], [1.16, 4.79, 7.95], [3.58, 5.81, 7.95], [5.76, 0.0, 9.34], [5.3, 3.53, 9.34], [2.04, 7.06, 10.29], [2.69, 3.54, 10.29], [4.76, 3.53, 11.55], [6.3, 0.0, 11.55], [3.16, 0.0, 11.56], [1.58, 3.53, 11.56], [4.25, 5.78, 11.57], [0.49, 4.82, 11.57], [4.24, 1.29, 11.57], [0.49, 2.25, 11.57], [2.68, 3.53, 12.84], [2.06, 0.0, 12.84], [5.22, 3.53, 13.8], [5.84, 0.0, 13.8], [1.58, 7.07, 15.09], [3.16, 3.53, 15.09], [0.0, 3.53, 15.09], [4.74, 0.0, 15.09], [1.1, 2.25, 15.09], [3.64, 1.29, 15.09], [1.1, 4.82, 15.09], [3.64, 5.78, 15.09], [5.84, 0.0, 16.37], [5.22, 3.53, 16.37], [2.06, 7.07, 17.33], [2.68, 3.53, 17.33], [4.74, 3.53, 18.62], [0.0, 0.0, 18.62], [3.16, 0.0, 18.62], [1.58, 3.53, 18.62], [4.26, 5.78, 18.62], [0.48, 4.82, 18.62], [4.26, 1.29, 18.62], [0.48, 2.25, 18.62], [2.68, 3.53, 19.91], [2.06, 0.0, 19.91], [5.22, 3.53, 20.87], [5.84, 0.0, 20.87], [1.58, 0.0, 22.16], [3.15, 3.53, 22.14], [-0.02, 3.53, 22.16], [4.74, 0.0, 22.15], [1.08, 2.25, 22.16], [3.64, 1.28, 22.15], [1.08, 4.82, 22.16], [3.64, 5.78, 22.15], [5.83, 0.0, 23.44], [5.19, 3.53, 23.44], [2.1, 7.07, 24.41], [2.65, 3.54, 24.38], [4.66, 3.54, 25.69], [0.02, 0.0, 25.69], [3.16, 0.0, 25.73], [1.5, 3.54, 25.63], [4.28, 5.79, 25.76], [0.4, 4.82, 25.62], [4.28, 1.28, 25.76], [0.4, 2.26, 25.62], [2.57, 3.54, 26.93], [2.01, 0.0, 26.95], [0.98, 1.77, 39.21], [5.21, 1.77, 38.25], [6.28, 3.53, 37.53], [5.22, 1.77, 36.06], [6.29, 3.54, 35.26], [1.05, 1.77, 34.49], [6.32, 3.54, 33.05], [1.06, 1.77, 32.23], [5.29, 1.77, 31.53], [1.1, 1.78, 29.92], [5.29, 1.78, 29.4], [6.04, 3.54, 28.12], [0.98, 5.3, 39.21], [5.21, 5.3, 38.25], [6.28, 7.07, 37.53], [5.22, 5.3, 36.06], [6.29, 0.0, 35.26], [1.05, 5.3, 34.49], [6.32, 0.0, 33.05], [1.06, 5.3, 32.23], [5.29, 5.3, 31.53], [1.1, 5.29, 29.92], [5.29, 5.29, 29.4], [6.05, 0.0, 28.09], [4.14, 3.54, 39.21], [2.05, 3.53, 38.25], [3.12, 5.3, 37.53], [2.06, 3.54, 36.06], [3.13, 5.3, 35.26], [4.21, 3.54, 34.49], [3.14, 5.3, 33.06], [4.21, 3.54, 32.29], [2.15, 3.54, 31.48], [4.23, 3.54, 30.07], [2.25, 3.54, 29.22], [3.34, 5.34, 28.56], [4.14, 0.01, 39.21], [2.05, 7.07, 38.25], [3.12, 1.77, 37.53], [2.06, 0.0, 36.06], [3.13, 1.77, 35.26], [4.21, 0.0, 34.49], [3.14, 1.77, 33.06], [4.22, 0.0, 32.29], [2.15, 0.0, 31.5], [4.24, 0.0, 30.06], [2.22, 0.0, 29.27], [3.34, 1.74, 28.56]], "largest_force_eV_per_A": 0.049}, "notes_on_the_results": {"warnings": ["The Fermi level has reached r²SCAN's own conduction band, whose carriers hold it back, so the barriers are less sure. The edges are read just behind the relaxed atoms."]}, "run_times": ["structure search with the learned potential PET-MAD and D3 (120 atoms): 334 s on 16 vCPUs (AMD EPYC).", "r²SCAN+rVV10 potentials and edges of a bulk crystal in our DFT code (12 atoms): 10 s on 16 vCPUs (AMD EPYC).", "HSE06 band edges of a bulk crystal in our DFT code (12 atoms): 72 s on 16 vCPUs (AMD EPYC).", "r²SCAN+rVV10 relaxation of a slab in our DFT code, 3 runs (48 to 120 atoms): 50 to 214 s each on 16 vCPUs (Intel Xeon).", "r²SCAN+rVV10 single point of a slab in our DFT code, 3 runs (48 to 120 atoms): 64 to 415 s each on 16 vCPUs (Intel Xeon)."]}